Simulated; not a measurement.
{"formula": "TiNbAl6", "space_group": "P4/mmm", "property": "orbital make-up of the electronic states", "method": {"name": "r²SCAN, with Löwdin's projections of the states", "program": "our DFT code", "known_error": "In our tests on 61 crystals, our DFT code and VASP agreed within 0.05 eV on a centre and 1 point on a share nine times in ten, but another choice of orbitals often changes a share by 10 to 60% of itself, and typically moves a centre by 0.1 eV, or by 0.3 for an early metal's d and 0.7 for a metal's p."}, "notes": ["Our DFT code projects the states on free atoms' orbitals, made orthogonal by Löwdin's method, and our own script averages over energy, so counts and shares are approximate.", "A shell's centre is the mean energy of the middle 80% of its filled states, over all its element's atoms, and its marks are the means around their 10% and 90% points. Its count includes its share of the bonds, so a formally empty shell has one too.", "Energies are from the Fermi level, and states are counted down to −17 eV. A shell may have gaps between its marks, so its centre is a mean and needn't be a level. Weight in a distant band can pull a mark far out, and the centre too.", "Densities of states are of both spins, and are converged to about 5%, except beside narrow peaks and in dips. Those at the Fermi level are averaged over about 0.1 eV, so beside a steep edge they take in its tail.", "The rest of the states lies in shells that aren't named, such as most elements' outer s, or in no orbital, as between the atoms. Most metals' empty p shells aren't projected on, so their neighbours' counts and shares take in part of that weight."], "structure": {"cell": {"a": 3.825, "c": 8.592}, "sites": [["Ti", "1a", 0, 0, 0], ["Nb", "1d", 0.5, 0.5, 0.5], ["Al", "1b", 0, 0, 0.5], ["Al", "1c", 0.5, 0.5, 0], ["Al", "4i", 0, 0.5, 0.2483]], "relaxed_in": "r²SCAN", "starting_structure": "a guess, made by putting other elements into another crystal's structure, and relaxing or resizing it with learned potentials"}, "values": {"filled_shells": {"Ti 3d": {"electrons_per_atom": 3.2, "centre_eV": -1.45, "lower_mark_eV": -4.3, "upper_mark_eV": -0.3}, "Nb 4d": {"electrons_per_atom": 4.7, "centre_eV": -2.21, "lower_mark_eV": -5.3, "upper_mark_eV": -0.5}, "Al 3p": {"electrons_per_atom": 2.1, "centre_eV": -3.68, "lower_mark_eV": -7.8, "upper_mark_eV": -1.0}}, "states_at_the_fermi_level_per_eV_per_atom": 0.26, "mean_states_per_eV_per_atom_in_ranges_from_the_fermi_level": {"−1.5 to 0 eV": 0.54, "−0.3 to 0 eV": 0.3, "0 to 0.3 eV": 0.27, "0 to 1.5 eV": 0.3}, "shares_at_the_fermi_level_percent": {"Ti 3d": 40, "Nb 4d": 32, "Al 3p": 23, "the rest": 5}, "states_at_the_fermi_level_per_eV_per_atom_of_its_element": {"Ti 3d": 0.84, "Nb 4d": 0.66, "Al 3p": 0.079}}, "ground_state": {"method": "r²SCAN", "program": "our DFT code", "energy_above_hull_meV_per_atom": 7, "magnetic_order": "none"}, "notes_on_the_results": {"notes": ["Within 1.5 eV of the Fermi level the density of states, per eV and atom and averaged over about 0.1 eV, is highest (0.74) at −1.40 eV. Within 1.5 eV of the Fermi level it is lowest (0.077) at +0.65 eV."]}, "run_times": {"this_property": ["Our DFT code, r²SCAN single point with density of states (8 atoms, 324 k-points, 2,312-point k-mesh for the density of states): 22 s on 4 vCPUs (AMD EPYC)."]}}